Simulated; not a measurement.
{"material": "P-4m2 Ga₂AsP(112) [zincblende (110)] on P6₃/mmc WS₂(0001)", "family": "junctions of semiconductors and insulators", "design": {"substrate": "WS2", "film": "Ga2AsP", "fit": 1}, "method": "One abrupt interface between two stoichiometric slabs in vacuum, at 0 K, with the film strained to the substrate. Indices are on the axes of each space group's standard setting. Each crystal was relaxed beforehand in r²SCAN+rVV10 in VASP. The learned potential PET-MAD ranked its faces and endings, and with D3 chose the arrangement, and but for magnetic metals and some other magnets set the film's thinning and inner displacements and each slab's far face, which DFT holds as they are. r²SCAN+rVV10 in our DFT code (PAW, 480 eV, dipole correction) relaxed up to 6 Å on each side of the interface, and the same atoms of each slab alone, for up to three pairs of endings. The values are those of the pair with the highest work of separation less the cost of its two cuts, which is the potential's less what the bare slabs gain in DFT. Band edges are those of the unstrained bulk crystals in HSE06, plus any spin–orbit shift from r²SCAN in VASP, lined up by the atoms' potentials in each slab's middle, and followed to the interface along any field there.", "check_against_measurements": {"summary": "The valence offsets were compared with published measurements on 103 pairs, whatever face was measured, and the conduction offsets on 40, many of them derived from measured gaps. They were 0.91 and 0.93 eV off (root mean square). Half of the valence offsets were within 0.38 eV, but 19 missed by over 1 eV, and the worst by 3.9 eV. Sorted afterwards, those with a face that is said to be made neutral by a partly filled plane, or with a warning of a field, did no better than predicting no change, and those with a gap of over 6 eV were about 1.2 eV off. The work and the dipole are unchecked. About a fifth of the library was added after this comparison: most of its magnets, ordered alloys and semimetals, every crystal of over 24 atoms, and those with Pr, Nd or a noble gas.", "properties": {"valence offset": {"bar": "missed, with a mean error in a change of 0.92 eV, against a bar of 0.35 and 1.76 for predicting no change", "least_change_taken_as_resolved": "0.95 eV"}, "conduction offset": {"bar": "missed, with a mean error in a change of 0.70 eV, against a bar of 0.35 and 1.42 for predicting no change", "least_change_taken_as_resolved": "0.95 eV"}}}, "warnings": ["Ga₂AsP is a small ordered cell, which stands for a crystal whose mixed atoms are usually disordered. Its gap and band edges may differ from a random one's by a few tenths of an eV.", "Nothing tests how far the two crystals would react in time, or whether this interface could be grown. Other faces, endings or oxygen contents can give very different values."], "caution": "Some of these results are doubtful; see the notes after them.", "substrate": {"formula": "WS2", "space_group": "P6_3/mmc", "lattice_lengths_A": [3.167, 3.167, 12.419], "face": "(0001)", "cells_in_the_ending": 1, "outer_planes_before_relaxing": "S, W at 1.6 Å", "on_the_relaxed_bare_face": "each element's outermost atom lies at a depth of 0.0 Å for S and 1.6 Å for W", "hse06_gap_eV": 1.5, "r2scan_rvv10_gap_without_spin_orbit_coupling_eV": 1.11, "spin_orbit_coupling_included": true, "bare_ionisation_energy_eV": 5.45, "bare_electron_affinity_eV": 3.95}, "film": {"formula": "Ga2AsP", "space_group": "P-4m2", "lattice_lengths_A": [3.912, 3.912, 5.561], "face": "(112)", "cells_in_the_ending": 1, "outer_planes_before_relaxing": "Ga₂AsP, Ga₂AsP at 2.0 Å", "on_the_relaxed_bare_face": "each element's outermost atom lies at a depth of 0.0 Å for As, 0.1 Å for P and 0.7 Å for Ga", "note": "The lattice lengths are the unstrained crystal's, and the bare levels the strained film's.", "hse06_gap_eV": 1.76, "r2scan_rvv10_gap_without_spin_orbit_coupling_eV": 1.45, "spin_orbit_coupling_included": true, "bare_ionisation_energy_eV": 5.39, "bare_electron_affinity_eV": 3.63}, "fit": "2 cells of Ga₂AsP(112) on 10 of WS₂(0001), with [1-10] along [1-100], in 86.9 Å² and 216 atoms; the film is strained by +0.9% and −0.8% in the plane and +0.3% along its normal", "values": {"valence_offset_eV": 0.04, "conduction_offset_eV": 0.3, "work_of_separation_J_per_m2": 0.25, "shortest_distance_across_A": 3.33, "interface_dipole_eV": -0.02, "alignment": "between types I and II, as the two valence edges are nearly level"}, "standard_errors": {}, "definitions": {"valence_offset_eV": "The film's valence edge less the substrate's.", "conduction_offset_eV": "The film's conduction edge less the substrate's.", "work_of_separation_J_per_m2": "The energy to part the interface into two relaxed slabs, with the film still strained.", "shortest_distance_across_A": "The shortest distance between an atom of the substrate and one of the film.", "interface_dipole_eV": "How far joining raises the film's levels against the substrate's, from where a common vacuum level puts them."}, "search": ["the learned potential PET-MAD, with D3's dispersion, relaxed 32 placings, and has a work of separation of 0.29 J/m² for this one", "WS₂ ends, before relaxing and in one cell of its face, in S, W at 1.6 Å", "Ga₂AsP ends, before relaxing and in one cell of its face, in Ga₂AsP, Ga₂AsP at 2.0 Å", "Ga₂AsP's indices are on its ordered cell's axes, and its (112) is the (110) face of its parent zincblende"], "other_endings": [], "bonding": "shortest distance across 3.33 Å (As–S, the film's atom first); contacts within 1.17 times their covalent radii and 0.7 Å of both atoms' shortest: none", "structure": {"cell_A": [[0.0, 5.486, 0.0], [-15.837, 0.0, 0.0], [0.0, 0.0, 60.48]], "symbols": "S W S S W S S W S S W S S W S S W S S W S S W S S W S S W S S W S S W S S W S S W S S W S S W S S W S S W S S W S S W S S W S S W S S W S S W S S W S S W S S W S S W S S W S S W S S W S S W S S W S S W S S W S S W S S W S S W S S W S S W S Ga As P Ga Ga As P Ga Ga As P Ga Ga As P Ga Ga As P Ga Ga As P Ga Ga As P Ga Ga As P Ga Ga As P Ga Ga As P Ga Ga As P Ga Ga As P Ga Ga As P Ga Ga As P Ga Ga As P Ga Ga As P Ga Ga As P Ga Ga As P Ga Ga As P Ga Ga As P Ga Ga As P Ga Ga As P Ga Ga As P Ga Ga As P Ga", "substrate_atoms": 120, "positions_from_the_learned_potential_A": [[-11.08, 0.91, 6.85], [-12.67, 1.83, 8.41], [-11.09, 0.91, 9.97], [-12.67, 1.83, 13.03], [-11.09, 0.91, 14.59], [-12.67, 1.83, 16.15], [-11.09, 0.91, 19.24], [-12.67, 1.83, 20.8], [-11.09, 0.91, 22.36], [-12.66, 5.48, 25.35], [-11.08, 4.57, 26.93], [-12.67, 0.01, 28.49], [-12.67, 3.66, 6.85], [-14.25, 4.57, 8.41], [-12.67, 3.66, 9.97], [-14.25, 4.57, 13.03], [-12.67, 3.66, 14.59], [-14.25, 4.57, 16.15], [-12.67, 3.66, 19.24], [-14.25, 4.57, 20.8], [-12.67, 3.66, 22.36], [-14.25, 2.75, 25.35], [-12.66, 1.83, 26.91], [-14.25, 2.73, 28.47], [-7.92, 0.91, 6.85], [-9.5, 1.83, 8.41], [-7.92, 0.91, 9.97], [-9.5, 1.83, 13.03], [-7.92, 0.91, 14.59], [-9.5, 1.83, 16.15], [-7.92, 0.91, 19.24], [-9.5, 1.83, 20.8], [-7.92, 0.91, 22.36], [-9.5, 0.0, 25.36], [-7.92, 4.58, 26.93], [-9.5, 0.01, 28.49], [-9.5, 3.66, 6.85], [-11.09, 4.57, 8.41], [-9.5, 3.66, 9.97], [-11.09, 4.57, 13.03], [-9.5, 3.66, 14.59], [-11.09, 4.57, 16.15], [-9.5, 3.66, 19.24], [-11.09, 4.57, 20.8], [-9.5, 3.66, 22.36], [-11.08, 2.75, 25.35], [-9.5, 1.84, 26.92], [-11.09, 2.74, 28.48], [-4.75, 0.91, 6.85], [-6.34, 1.83, 8.41], [-4.75, 0.91, 9.97], [-6.33, 1.83, 13.03], [-4.75, 0.91, 14.59], [-6.33, 1.83, 16.15], [-4.75, 0.91, 19.24], [-6.33, 1.83, 20.8], [-4.75, 0.91, 22.36], [-6.33, 0.01, 25.36], [-4.75, 4.58, 26.93], [-6.33, 0.02, 28.48], [-6.33, 3.66, 6.85], [-7.92, 4.57, 8.41], [-6.33, 3.66, 9.97], [-7.92, 4.57, 13.03], [-6.33, 3.66, 14.59], [-7.92, 4.57, 16.15], [-6.33, 3.66, 19.24], [-7.92, 4.57, 20.8], [-6.33, 3.66, 22.36], [-7.91, 2.75, 25.36], [-6.33, 1.85, 26.92], [-7.92, 2.75, 28.49], [-1.58, 0.91, 6.85], [-3.17, 1.83, 8.41], [-1.58, 0.91, 9.97], [-3.17, 1.83, 13.03], [-1.58, 0.91, 14.59], [-3.17, 1.83, 16.15], [-1.58, 0.91, 19.24], [-3.17, 1.83, 20.8], [-1.58, 0.91, 22.36], [-3.16, 0.01, 25.37], [-1.58, 4.58, 26.93], [-3.17, 0.02, 28.49], [-3.17, 3.66, 6.85], [-4.75, 4.57, 8.41], [-3.17, 3.66, 9.97], [-4.75, 4.57, 13.03], [-3.17, 3.66, 14.59], [-4.75, 4.57, 16.15], [-3.17, 3.66, 19.24], [-4.75, 4.57, 20.8], [-3.17, 3.66, 22.36], [-4.74, 2.76, 25.36], [-3.16, 1.84, 26.93], [-4.74, 2.76, 28.49], [-14.25, 0.91, 6.85], [-0.0, 1.83, 8.41], [-14.25, 0.91, 9.97], [-0.0, 1.83, 13.03], [-14.25, 0.91, 14.59], [-0.0, 1.83, 16.15], [-14.25, 0.91, 19.24], [-0.0, 1.83, 20.8], [-14.25, 0.91, 22.36], [-15.83, 5.48, 25.36], [-14.25, 4.57, 26.92], [-15.83, 0.01, 28.49], [-15.84, 3.66, 6.85], [-1.58, 4.57, 8.41], [-15.84, 3.66, 9.97], [-1.58, 4.57, 13.03], [-0.0, 3.66, 14.59], [-1.58, 4.57, 16.15], [-0.0, 3.66, 19.24], [-1.58, 4.57, 20.8], [-0.0, 3.66, 22.36], [-1.58, 2.75, 25.36], [-15.83, 1.83, 26.91], [-1.57, 2.74, 28.49], [-10.51, 2.49, 52.96], [-8.48, 1.37, 53.63], [-12.5, 1.41, 53.51], [-6.51, 2.58, 52.92], [-12.5, 0.18, 51.48], [-10.47, 4.32, 51.39], [-6.53, 4.31, 51.36], [-8.46, 0.21, 51.45], [-6.55, 2.91, 49.43], [-12.45, 1.54, 49.43], [-8.5, 1.55, 49.45], [-10.45, 2.93, 49.38], [-8.53, 0.2, 47.5], [-6.53, 4.31, 47.46], [-10.48, 4.32, 47.47], [-12.43, 0.19, 47.42], [-10.5, 2.95, 45.53], [-8.49, 1.57, 45.49], [-12.45, 1.57, 45.5], [-6.48, 2.93, 45.46], [-12.47, 0.2, 43.57], [-10.46, 4.31, 43.53], [-6.5, 4.32, 43.53], [-8.45, 0.19, 43.49], [-6.52, 2.95, 41.6], [-12.43, 1.57, 41.56], [-8.47, 1.57, 41.57], [-10.42, 2.93, 41.52], [-8.49, 0.2, 39.63], [-6.48, 4.31, 39.59], [-10.44, 4.32, 39.6], [-12.39, 0.19, 39.56], [-10.46, 2.95, 37.67], [-8.45, 1.57, 37.63], [-12.41, 1.57, 37.63], [-14.36, 2.93, 37.59], [-12.44, 0.2, 35.7], [-10.43, 4.29, 35.66], [-6.46, 4.3, 35.66], [-8.42, 0.17, 35.66], [-6.51, 2.97, 33.65], [-12.41, 1.58, 33.68], [-8.44, 1.57, 33.73], [-10.38, 2.93, 33.62], [-8.46, 5.34, 32.15], [-14.44, 4.11, 31.5], [-10.39, 4.16, 31.6], [-12.38, 5.26, 32.09], [-2.6, 2.49, 52.96], [-0.56, 1.37, 53.63], [-4.58, 1.41, 53.51], [-14.43, 2.58, 52.92], [-4.58, 0.18, 51.48], [-2.55, 4.32, 51.39], [-14.45, 4.31, 51.36], [-0.54, 0.21, 51.45], [-14.47, 2.91, 49.43], [-4.54, 1.54, 49.43], [-0.59, 1.55, 49.45], [-2.53, 2.93, 49.38], [-0.61, 0.2, 47.5], [-14.44, 4.31, 47.46], [-2.56, 4.32, 47.47], [-4.51, 0.19, 47.42], [-2.58, 2.95, 45.53], [-0.58, 1.57, 45.49], [-4.53, 1.57, 45.5], [-14.4, 2.93, 45.46], [-4.55, 0.2, 43.57], [-2.55, 4.31, 43.53], [-14.42, 4.32, 43.53], [-0.53, 0.19, 43.49], [-14.44, 2.95, 41.6], [-4.52, 1.57, 41.56], [-0.55, 1.57, 41.57], [-2.5, 2.93, 41.52], [-0.57, 0.2, 39.63], [-14.4, 4.31, 39.59], [-2.52, 4.32, 39.6], [-4.47, 0.19, 39.56], [-2.54, 2.95, 37.67], [-0.54, 1.57, 37.63], [-4.49, 1.57, 37.63], [-6.44, 2.93, 37.59], [-4.52, 0.2, 35.71], [-2.52, 4.29, 35.66], [-14.38, 4.3, 35.66], [-0.5, 0.17, 35.66], [-14.43, 2.97, 33.67], [-4.5, 1.58, 33.69], [-0.52, 1.58, 33.74], [-2.47, 2.93, 33.62], [-0.56, 5.35, 32.16], [-6.49, 4.12, 31.46], [-2.48, 4.16, 31.59], [-4.47, 5.26, 32.12]], "relaxed_positions_A": [[-11.08, 0.91, 6.85], [-12.67, 1.83, 8.41], [-11.09, 0.91, 9.97], [-12.67, 1.83, 13.03], [-11.09, 0.91, 14.59], [-12.67, 1.83, 16.15], [-11.09, 0.91, 19.24], [-12.67, 1.83, 20.8], [-11.09, 0.91, 22.36], [-12.67, 5.48, 25.4], [-11.08, 4.57, 26.96], [-12.66, 0.01, 28.52], [-12.67, 3.66, 6.85], [-14.25, 4.57, 8.41], [-12.67, 3.66, 9.97], [-14.25, 4.57, 13.03], [-12.67, 3.66, 14.59], [-14.25, 4.57, 16.15], [-12.67, 3.66, 19.24], [-14.25, 4.57, 20.8], [-12.67, 3.66, 22.36], [-14.25, 2.75, 25.39], [-12.67, 1.83, 26.94], [-14.25, 2.73, 28.5], [-7.92, 0.91, 6.85], [-9.5, 1.83, 8.41], [-7.92, 0.91, 9.97], [-9.5, 1.83, 13.03], [-7.92, 0.91, 14.59], [-9.5, 1.83, 16.15], [-7.92, 0.91, 19.24], [-9.5, 1.83, 20.8], [-7.92, 0.91, 22.36], [-9.5, 0.0, 25.4], [-7.91, 4.58, 26.96], [-9.5, 0.02, 28.52], [-9.5, 3.66, 6.85], [-11.09, 4.57, 8.41], [-9.5, 3.66, 9.97], [-11.09, 4.57, 13.03], [-9.5, 3.66, 14.59], [-11.09, 4.57, 16.15], [-9.5, 3.66, 19.24], [-11.09, 4.57, 20.8], [-9.5, 3.66, 22.36], [-11.08, 2.75, 25.39], [-9.5, 1.84, 26.95], [-11.09, 2.74, 28.52], [-4.75, 0.91, 6.85], [-6.34, 1.83, 8.41], [-4.75, 0.91, 9.97], [-6.33, 1.83, 13.03], [-4.75, 0.91, 14.59], [-6.33, 1.83, 16.15], [-4.75, 0.91, 19.24], [-6.33, 1.83, 20.8], [-4.75, 0.91, 22.36], [-6.33, 0.01, 25.4], [-4.75, 4.58, 26.96], [-6.33, 0.03, 28.51], [-6.33, 3.66, 6.85], [-7.92, 4.57, 8.41], [-6.33, 3.66, 9.97], [-7.92, 4.57, 13.03], [-6.33, 3.66, 14.59], [-7.92, 4.57, 16.15], [-6.33, 3.66, 19.24], [-7.92, 4.57, 20.8], [-6.33, 3.66, 22.36], [-7.92, 2.76, 25.4], [-6.33, 1.85, 26.96], [-7.92, 2.75, 28.52], [-1.58, 0.91, 6.85], [-3.17, 1.83, 8.41], [-1.58, 0.91, 9.97], [-3.17, 1.83, 13.03], [-1.58, 0.91, 14.59], [-3.17, 1.83, 16.15], [-1.58, 0.91, 19.24], [-3.17, 1.83, 20.8], [-1.58, 0.91, 22.36], [-3.17, 0.01, 25.4], [-1.58, 4.57, 26.97], [-3.17, 0.02, 28.52], [-3.17, 3.66, 6.85], [-4.75, 4.57, 8.41], [-3.17, 3.66, 9.97], [-4.75, 4.57, 13.03], [-3.17, 3.66, 14.59], [-4.75, 4.57, 16.15], [-3.17, 3.66, 19.24], [-4.75, 4.57, 20.8], [-3.17, 3.66, 22.36], [-4.75, 2.76, 25.4], [-3.16, 1.84, 26.96], [-4.75, 2.75, 28.53], [-14.25, 0.91, 6.85], [-0.0, 1.83, 8.41], [-14.25, 0.91, 9.97], [0.0, 1.83, 13.03], [-14.25, 0.91, 14.59], [0.0, 1.83, 16.15], [-14.25, 0.91, 19.24], [0.0, 1.83, 20.8], [-14.25, 0.91, 22.36], [-15.84, 5.48, 25.4], [-14.25, 4.57, 26.96], [-15.84, 0.01, 28.52], [-15.84, 3.66, 6.85], [-1.58, 4.57, 8.41], [-15.84, 3.66, 9.97], [-1.58, 4.57, 13.03], [0.0, 3.66, 14.59], [-1.58, 4.57, 16.15], [0.0, 3.66, 19.24], [-1.58, 4.57, 20.8], [0.0, 3.66, 22.36], [-1.58, 2.75, 25.39], [-15.83, 1.83, 26.94], [-1.57, 2.74, 28.52], [-10.51, 2.49, 53.01], [-8.48, 1.37, 53.68], [-12.5, 1.41, 53.56], [-6.51, 2.58, 52.97], [-12.5, 0.17, 51.53], [-10.47, 4.31, 51.44], [-6.53, 4.31, 51.4], [-8.46, 0.21, 51.49], [-6.55, 2.91, 49.48], [-12.45, 1.54, 49.48], [-8.5, 1.55, 49.49], [-10.45, 2.93, 49.43], [-8.53, 0.2, 47.54], [-6.53, 4.31, 47.5], [-10.48, 4.31, 47.51], [-12.43, 0.18, 47.47], [-10.5, 2.94, 45.58], [-8.49, 1.56, 45.54], [-12.45, 1.57, 45.54], [-6.48, 2.93, 45.5], [-12.47, 0.2, 43.61], [-10.46, 4.31, 43.57], [-6.5, 4.31, 43.58], [-8.45, 0.18, 43.54], [-6.52, 2.94, 41.64], [-12.43, 1.56, 41.6], [-8.47, 1.57, 41.61], [-10.42, 2.93, 41.57], [-8.49, 0.2, 39.68], [-6.48, 4.31, 39.64], [-10.44, 4.31, 39.65], [-12.39, 0.18, 39.6], [-10.46, 2.94, 37.71], [-8.45, 1.56, 37.67], [-12.41, 1.57, 37.68], [-14.36, 2.93, 37.64], [-12.44, 0.19, 35.75], [-10.44, 4.29, 35.69], [-6.46, 4.3, 35.7], [-8.42, 0.17, 35.7], [-6.51, 2.97, 33.71], [-12.42, 1.58, 33.73], [-8.44, 1.58, 33.77], [-10.39, 2.93, 33.66], [-8.46, 5.34, 32.21], [-14.43, 4.12, 31.56], [-10.39, 4.16, 31.64], [-12.38, 5.24, 32.16], [-2.6, 2.49, 53.01], [-0.56, 1.37, 53.68], [-4.58, 1.41, 53.56], [-14.43, 2.58, 52.97], [-4.59, 0.17, 51.53], [-2.55, 4.31, 51.44], [-14.45, 4.31, 51.4], [-0.54, 0.21, 51.49], [-14.47, 2.91, 49.48], [-4.54, 1.54, 49.48], [-0.59, 1.55, 49.49], [-2.53, 2.93, 49.43], [-0.61, 0.2, 47.54], [-14.44, 4.31, 47.5], [-2.56, 4.31, 47.51], [-4.51, 0.18, 47.47], [-2.58, 2.94, 45.58], [-0.58, 1.56, 45.54], [-4.53, 1.57, 45.54], [-14.4, 2.93, 45.5], [-4.55, 0.2, 43.61], [-2.55, 4.31, 43.57], [-14.42, 4.31, 43.58], [-0.53, 0.18, 43.54], [-14.44, 2.94, 41.64], [-4.52, 1.56, 41.6], [-0.55, 1.57, 41.61], [-2.5, 2.93, 41.57], [-0.57, 0.2, 39.68], [-14.4, 4.31, 39.64], [-2.52, 4.31, 39.65], [-4.47, 0.18, 39.6], [-2.54, 2.94, 37.71], [-0.54, 1.56, 37.67], [-4.49, 1.57, 37.68], [-6.44, 2.93, 37.64], [-4.53, 0.2, 35.75], [-2.52, 4.29, 35.7], [-14.38, 4.3, 35.7], [-0.5, 0.16, 35.7], [-14.43, 2.97, 33.72], [-4.5, 1.58, 33.74], [-0.52, 1.58, 33.78], [-2.47, 2.93, 33.66], [-0.56, 5.35, 32.22], [-6.5, 4.1, 31.53], [-2.47, 4.17, 31.65], [-4.47, 5.25, 32.17]], "largest_force_eV_per_A": 0.031}, "notes_on_the_results": {"warnings": ["The joined cell has rearranged, moving an atom of S in WS₂ by 1.8 Å, and another search could end elsewhere.", "Alone, the slab of WS₂ has rearranged, moving an atom of W by 1.8 Å, much as in the joined cell. Its bare levels are that slab's, and the work is measured against it."]}, "run_times": ["structure search with the learned potential PET-MAD and D3 (216 atoms): 329 s on 16 vCPUs (AMD EPYC).", "r²SCAN+rVV10 potentials and edges of a bulk crystal in our DFT code, 2 runs (4 to 6 atoms): 7 s each on 16 vCPUs (AMD EPYC, Intel Xeon).", "HSE06 band edges of a bulk crystal in our DFT code, 2 runs (4 to 6 atoms): 6 to 10 s each on 16 vCPUs (AMD EPYC).", "r²SCAN+rVV10 relaxation of a slab in our DFT code, 3 runs (96 to 216 atoms): 242 to 1,141 s each on 16 vCPUs (Intel Xeon).", "r²SCAN+rVV10 single point of a slab in our DFT code, 3 runs (96 to 216 atoms): 76 to 693 s each on 16 vCPUs (Intel Xeon)."]}